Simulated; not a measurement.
{"formula": "Ra3In2MoO9", "space_group": "P-3m1", "property": "orbital make-up of the electronic states", "method": {"name": "r²SCAN, with Löwdin's projections of the states", "program": "our DFT code", "known_error": "In our tests on 61 crystals, our DFT code and VASP agreed within 0.05 eV on a centre and 1 point on a share nine times in ten, but another choice of orbitals often changes a share by 10 to 60% of itself, and typically moves a centre by 0.1 eV, or by 0.3 for an early metal's d and 0.7 for a metal's p."}, "notes": ["Our DFT code projects the states on free atoms' orbitals, made orthogonal by Löwdin's method, and our own script averages over energy, so counts and shares are approximate.", "A shell's centre is the mean energy of the middle 80% of its filled states, over all its element's atoms, and its marks are the means around their 10% and 90% points. Its count includes its share of the bonds, so a formally empty shell has one too.", "What a shell has below the lowest energy that is counted, as in the 2s bands of N, O and F, is left out, so its count can be short.", "Energies are from the valence-band top, and states are counted down to −12 eV, or −17 for In 5s. A shell may have gaps between its marks, so its centre is a mean and needn't be a level. Weight in a distant band can pull a mark far out, and the centre too.", "The shares of the highest filled and the lowest empty state are means over any states that are degenerate with them. Those within 0.3 eV can differ, since a flatter band nearby can outweigh that state.", "The rest of the states lies in shells that aren't named, such as most elements' outer s, or in no orbital, as between the atoms. Most metals' empty p shells aren't projected on, so their neighbours' counts and shares take in part of that weight.", "The empty d shell of Ra is projected on for the shares, and not for the counts.", "The d shell of Ra is wide enough to take in part of the neighbours' states, so its weight in the filled states can be too high.", "These states are calculated without spin–orbit coupling, which would split In 5p.", "The remaining notes are on the crystal's structure and ground state.", "Nearly all the compounds of Ra from which the hull is built are copies of like elements' compounds, so a missing competing phase is likelier than usual.", "The gap in r²SCAN is typically 20 to 30% too narrow, by our tests."], "values": {"filled_shells": {"In 5s": {"electrons_per_atom": 0.5, "centre_eV": -5.38, "lower_mark_eV": -6.5, "upper_mark_eV": -2.9}, "In 5p": {"electrons_per_atom": 0.8, "centre_eV": -3.63, "lower_mark_eV": -7.9, "upper_mark_eV": -1.3}, "Mo 4d": {"electrons_per_atom": 3.4, "centre_eV": -4.55, "lower_mark_eV": -6.3, "upper_mark_eV": -3.6}, "O 2p": {"electrons_per_atom": 5.1, "centre_eV": -2.13, "lower_mark_eV": -5.0, "upper_mark_eV": -0.6}}, "shares_within_0.3_eV_of_the_valence_band_top_percent": {"O 2p": 94, "Ra 6d": 2, "the rest": 4}, "shares_within_0.3_eV_of_the_conduction_band_bottom_percent": {"Mo 4d": 60, "O 2p": 30, "Ra 6d": 5, "In 5p": 1, "the rest": 4}, "shares_of_the_highest_filled_state_percent": {"O 2p": 95, "Ra 6d": 1, "the rest": 4}, "shares_of_the_lowest_empty_state_percent": {"Mo 4d": 61, "O 2p": 24, "Ra 6d": 8, "In 5p": 1, "the rest": 5}}, "structure": {"cell": {"a": 5.958, "c": 7.288}, "sites": [["Ra", "1a", 0, 0, 0], ["Ra", "2d", "1/3", "2/3", 0.3203], ["In", "2d", "1/3", "2/3", 0.8352], ["Mo", "1b", 0, 0, 0.5], ["O", "3e", 0.5, 0, 0], ["O", "6i", 0.1542, 0.8458, 0.6511]], "relaxed_in": "r²SCAN", "starting_structure": "a guess, made by putting other elements into another crystal's structure, with its cell estimated from like compounds, by learned potentials and a fit to DFT's volumes"}, "ground_state": {"method": "r²SCAN", "program": "our DFT code", "energy_above_hull_meV_per_atom": 0, "magnetic_order": "none"}, "run_times": {"this_property": ["Our DFT code, r²SCAN single point with density of states, 2 runs (15 atoms, 100 k-points, 968-point k-mesh for the density of states): 11 to 32 s each on 16 vCPUs.", "Of these, the runs added for the analysis of the shells (methods run: r²SCAN) used 2.9 vCPU-minutes.", "Of these, the runs added for the analysis of the band edges (methods run: r²SCAN) used 8.5 vCPU-minutes.", "A calculation may also rest on runs that weren't added for it."]}}